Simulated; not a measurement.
{"material": "I4₁/amd HfSiO₄(101) on P-4m2 AlGaAs₂(112) [zincblende (110)]", "family": "junctions of semiconductors and insulators", "design": {"substrate": "AlGaAs2", "film": "HfSiO4", "fit": 1}, "method": "One abrupt interface between two stoichiometric slabs in vacuum, at 0 K, with the film strained to the substrate. Indices are on the axes of each space group's standard setting. Each crystal was relaxed beforehand in r²SCAN+rVV10 in VASP. The learned potential PET-MAD ranked its faces and endings, and with D3 chose the arrangement, and but for magnetic metals and some other magnets set the film's thinning and inner displacements and each slab's far face, which DFT holds as they are. r²SCAN+rVV10 in our DFT code (PAW, 480 eV, dipole correction) relaxed up to 6 Å on each side of the interface, and the same atoms of each slab alone, for up to three pairs of endings. The values are those of the pair with the highest work of separation less the cost of its two cuts, which is the potential's less what the bare slabs gain in DFT. Band edges are those of the unstrained bulk crystals in HSE06, plus any spin–orbit shift from r²SCAN in VASP, lined up by the atoms' potentials in each slab's middle, and followed to the interface along any field there.", "check_against_measurements": {"summary": "The valence offsets were compared with published measurements on 103 pairs, whatever face was measured, and the conduction offsets on 40, many of them derived from measured gaps. They were 0.91 and 0.93 eV off (root mean square). Half of the valence offsets were within 0.38 eV, but 19 missed by over 1 eV, and the worst by 3.9 eV. Sorted afterwards, those with a face that is said to be made neutral by a partly filled plane, or with a warning of a field, did no better than predicting no change, and those with a gap of over 6 eV were about 1.2 eV off. The work and the dipole are unchecked. About a fifth of the library was added after this comparison: most of its magnets, ordered alloys and semimetals, every crystal of over 24 atoms, and those with Pr, Nd or a noble gas.", "properties": {"valence offset": {"bar": "missed, with a mean error in a change of 0.92 eV, against a bar of 0.35 and 1.76 for predicting no change", "least_change_taken_as_resolved": "0.95 eV"}, "conduction offset": {"bar": "missed, with a mean error in a change of 0.70 eV, against a bar of 0.35 and 1.42 for predicting no change", "least_change_taken_as_resolved": "0.95 eV"}}}, "warnings": ["AlGaAs₂ is a small ordered cell, which stands for a crystal whose mixed atoms are usually disordered. Its gap and band edges may differ from a random one's by a few tenths of an eV.", "Nothing tests how far the two crystals would react in time, or whether this interface could be grown. Other faces, endings or oxygen contents can give very different values."], "substrate": {"formula": "AlGaAs2", "space_group": "P-4m2", "lattice_lengths_A": [3.996, 3.996, 5.672], "face": "(112)", "cells_in_the_ending": 1, "outer_planes_before_relaxing": "AlGaAs₂, AlGaAs₂ at 2.0 Å", "on_the_relaxed_bare_face": "each element's outermost atom lies at a depth of 0.0 Å for As, 0.7 Å for Al and 0.7 Å for Ga", "hse06_gap_eV": 1.75, "r2scan_rvv10_gap_without_spin_orbit_coupling_eV": 1.46, "spin_orbit_coupling_included": true, "bare_ionisation_energy_eV": 5.45, "bare_electron_affinity_eV": 3.7}, "film": {"formula": "HfSiO4", "space_group": "I4_1/amd", "lattice_lengths_A": [6.557, 6.557, 5.963], "face": "(101)", "cells_in_the_ending": 1, "outer_planes_before_relaxing": "Hf, O₃ at 0.4 Å, SiO at 1.1 Å, SiO at 2.2 Å", "on_the_relaxed_bare_face": "each element's outermost atom lies at a depth of 0.0 Å for O, 0.2 Å for Hf and 0.7 Å for Si", "note": "The lattice lengths are the unstrained crystal's, and the bare levels the strained film's.", "hse06_gap_eV": 7.29, "r2scan_rvv10_gap_without_spin_orbit_coupling_eV": 6.06, "spin_orbit_coupling_included": true, "bare_ionisation_energy_eV": 7.45, "bare_electron_affinity_eV": 0.16}, "fit": "3 cells of HfSiO₄(101) on 2 of AlGaAs₂(112), with [1-1-1] along [1-10], in 90.5 Å² and 268 atoms; the film is strained by +4.2% and −0.4% in the plane and −1.6% along its normal", "values": {"valence_offset_eV": -2.83, "conduction_offset_eV": 2.71, "work_of_separation_J_per_m2": 0.67, "shortest_distance_across_A": 1.84, "interface_dipole_eV": -0.83, "alignment": "straddling (type I), with the lower conduction edge in AlGaAs₂ and the higher valence edge in AlGaAs₂"}, "standard_errors": {}, "definitions": {"valence_offset_eV": "The film's valence edge less the substrate's.", "conduction_offset_eV": "The film's conduction edge less the substrate's.", "work_of_separation_J_per_m2": "The energy to part the interface into two relaxed slabs, with the film still strained.", "shortest_distance_across_A": "The shortest distance between an atom of the substrate and one of the film.", "interface_dipole_eV": "How far joining raises the film's levels against the substrate's, from where a common vacuum level puts them."}, "search": ["the learned potential PET-MAD, with D3's dispersion, relaxed 32 placings, and has a work of separation of 0.64 J/m² for this one", "AlGaAs₂ ends, before relaxing and in one cell of its face, in AlGaAs₂, AlGaAs₂ at 2.0 Å", "HfSiO₄ ends, before relaxing and in one cell of its face, in Hf, O₃ at 0.4 Å, SiO at 1.1 Å, SiO at 2.2 Å", "AlGaAs₂'s indices are on its ordered cell's axes, and its (112) is the (110) face of its parent zincblende"], "other_endings": [], "bonding": "shortest distance across 1.84 Å (O–Al, the film's atom first); contacts within 1.17 times their covalent radii and 0.7 Å of both atoms' shortest: O–Al 2.2 per nm² at 1.84–1.85 Å, Hf–As 4.4 per nm² at 2.69–3.43 Å", "structure": {"cell_A": [[5.651, 0.0, 0.0], [0.0, 16.013, 0.0], [0.0, 0.0, 56.0]], "symbols": "As Ga Al As As Ga Al As As Ga Al As As Ga Al As As Ga Al As As Ga Al As As Ga Al As As Ga Al As As Ga Al As As Ga Al As As Ga Al As As Ga Al As As Ga Al As As Ga Al As As Ga Al As As Ga Al As As Ga Al As As Ga Al As As Ga Al As As Ga Al As As Ga Al As As Ga Al As Hf O O O O Si Si O O O O Hf Hf O O O O Si Si O O O O Hf Hf O O O O Si Si O O O O Hf Hf O O O O Si Si O O O O Hf Hf O O O O Si Si O O O O Hf Hf O O O O Si Si O O O O Hf Hf O O O O Si Si O O O O Hf Hf O O O O Si Si O O O O Hf Hf O O O O Si Si O O O O Hf Hf O O O O Si Si O O O O Hf Hf O O O O Si Si O O O O Hf Hf O O O O Si Si O O O O Hf Hf O O O O Si Si O O O O Hf Hf O O O O Si Si O O O O Hf Hf O O O O Si Si O O O O Hf", "substrate_atoms": 88, "positions_from_the_learned_potential_A": [[4.04, 1.96, 6.57], [5.23, 3.95, 7.25], [5.23, 7.97, 7.24], [4.07, 5.96, 6.58], [1.42, 7.96, 8.81], [2.84, 1.95, 8.73], [2.84, 5.96, 8.7], [1.42, 3.96, 8.83], [4.21, 5.95, 10.77], [5.63, 7.95, 10.82], [5.64, 3.96, 10.82], [4.22, 1.96, 10.79], [1.41, 3.95, 12.8], [2.83, 5.95, 12.8], [2.83, 1.95, 12.8], [1.41, 7.96, 12.8], [4.24, 1.96, 14.8], [0.0, 3.96, 14.8], [0.0, 7.96, 14.8], [4.24, 5.96, 14.81], [1.41, 7.97, 16.8], [2.83, 1.96, 16.81], [2.83, 5.97, 16.81], [1.41, 3.97, 16.81], [4.24, 5.97, 18.81], [0.0, 7.98, 18.81], [0.0, 3.97, 18.81], [4.24, 1.97, 18.81], [1.41, 3.98, 20.81], [2.83, 5.98, 20.81], [2.83, 1.98, 20.81], [1.41, 7.99, 20.81], [4.22, 1.98, 22.85], [0.03, 3.95, 22.89], [5.6, 7.97, 22.73], [4.23, 5.94, 22.78], [1.41, 8.02, 24.65], [2.87, 2.09, 24.95], [2.7, 5.96, 24.68], [1.28, 4.02, 25.05], [3.81, 6.23, 26.77], [5.41, 15.97, 26.37], [5.18, 4.24, 27.07], [4.18, 1.92, 27.08], [4.04, 9.97, 6.57], [5.23, 11.96, 7.25], [5.23, 15.98, 7.24], [4.07, 13.96, 6.58], [1.42, 15.96, 8.81], [2.84, 9.96, 8.73], [2.84, 13.97, 8.7], [1.42, 11.97, 8.83], [4.21, 13.96, 10.77], [5.63, 15.96, 10.82], [5.64, 11.97, 10.82], [4.22, 9.97, 10.79], [1.41, 11.96, 12.8], [2.83, 13.96, 12.8], [2.83, 9.96, 12.8], [1.41, 15.96, 12.8], [4.24, 9.96, 14.8], [0.0, 11.97, 14.8], [0.0, 15.97, 14.8], [4.24, 13.97, 14.81], [1.41, 15.97, 16.8], [2.83, 9.97, 16.81], [2.83, 13.97, 16.81], [1.41, 11.98, 16.81], [4.24, 13.98, 18.81], [5.65, 15.98, 18.81], [0.0, 11.98, 18.81], [4.24, 9.98, 18.81], [1.41, 11.99, 20.81], [2.83, 13.99, 20.81], [2.83, 9.99, 20.81], [1.41, 15.99, 20.81], [4.27, 9.99, 22.73], [0.02, 11.99, 22.85], [0.02, 16.0, 22.83], [4.25, 13.99, 22.81], [1.56, 15.99, 24.79], [2.92, 9.99, 24.74], [2.86, 13.88, 24.84], [1.45, 11.9, 24.88], [4.44, 13.76, 26.63], [5.22, 8.06, 26.18], [0.12, 11.62, 26.95], [4.02, 9.96, 26.88], [1.63, 10.99, 49.25], [0.25, 12.43, 49.43], [2.52, 9.22, 49.42], [5.61, 9.82, 49.01], [3.26, 12.16, 48.63], [2.76, 7.79, 48.71], [0.01, 9.85, 47.43], [1.38, 10.82, 47.25], [2.91, 7.9, 47.04], [4.35, 10.41, 46.64], [0.1, 8.44, 46.64], [3.0, 11.97, 46.33], [3.97, 8.65, 45.31], [2.57, 10.18, 44.95], [1.18, 12.16, 44.96], [4.03, 12.71, 44.69], [5.53, 9.81, 44.19], [1.24, 10.73, 44.2], [4.21, 12.83, 43.09], [3.68, 8.41, 43.09], [1.42, 10.85, 42.59], [0.99, 8.03, 42.31], [4.29, 11.42, 42.28], [5.21, 9.54, 42.0], [2.48, 11.6, 40.94], [4.81, 7.77, 40.63], [3.4, 9.72, 40.66], [0.62, 10.29, 40.35], [4.01, 12.73, 39.85], [3.48, 8.31, 39.85], [0.8, 10.41, 38.75], [2.15, 11.34, 38.75], [3.66, 8.43, 38.25], [5.12, 10.95, 37.97], [0.88, 9.0, 37.94], [3.68, 12.46, 37.66], [4.72, 9.19, 36.6], [3.29, 10.69, 36.29], [1.88, 12.64, 36.32], [2.86, 7.87, 36.01], [0.6, 10.31, 35.51], [1.96, 11.23, 35.51], [3.04, 8.0, 34.41], [4.39, 8.92, 34.41], [2.1, 11.35, 33.88], [1.71, 8.55, 33.64], [4.96, 11.89, 33.65], [0.28, 10.06, 33.29], [3.16, 12.1, 32.26], [5.54, 8.27, 31.97], [4.14, 10.27, 31.96], [1.28, 10.91, 31.45], [2.84, 7.94, 31.31], [4.23, 8.84, 31.19], [1.56, 10.93, 29.81], [2.93, 11.88, 29.9], [4.35, 8.88, 29.61], [0.45, 11.68, 28.76], [1.69, 9.46, 29.18], [2.72, 7.72, 29.2], [3.51, 0.32, 49.25], [2.13, 1.76, 49.43], [4.41, 14.56, 49.42], [1.84, 15.15, 49.01], [5.14, 1.48, 48.63], [4.64, 13.13, 48.71], [1.89, 15.19, 47.43], [3.26, 0.15, 47.25], [4.79, 13.23, 47.04], [0.58, 15.75, 46.64], [1.99, 13.78, 46.64], [4.89, 1.3, 46.33], [0.21, 13.99, 45.31], [4.46, 15.51, 44.95], [3.07, 1.49, 44.96], [0.26, 2.03, 44.69], [1.77, 15.14, 44.19], [3.13, 0.05, 44.2], [0.44, 2.15, 43.09], [5.56, 13.75, 43.09], [3.31, 0.17, 42.59], [2.88, 13.37, 42.31], [0.52, 0.74, 42.28], [1.44, 14.88, 42.0], [4.37, 0.93, 40.94], [1.04, 13.11, 40.63], [5.29, 15.06, 40.66], [2.5, 15.63, 40.35], [0.24, 2.05, 39.85], [5.37, 13.65, 39.85], [2.68, 15.75, 38.75], [4.04, 0.66, 38.75], [5.55, 13.77, 38.25], [1.35, 0.28, 37.97], [2.76, 14.34, 37.94], [5.57, 1.78, 37.66], [0.96, 14.52, 36.6], [5.17, 0.02, 36.29], [3.76, 1.97, 36.32], [4.74, 13.21, 36.01], [2.48, 15.65, 35.51], [3.84, 0.56, 35.51], [4.92, 13.34, 34.41], [0.63, 14.26, 34.41], [4.0, 0.67, 33.92], [3.59, 13.88, 33.64], [1.2, 1.23, 33.63], [2.16, 15.39, 33.33], [5.03, 1.42, 32.31], [1.81, 13.66, 31.93], [0.34, 15.6, 31.98], [3.17, 0.23, 31.67], [4.8, 13.16, 31.34], [0.46, 14.18, 31.19], [3.32, 0.31, 30.05], [4.71, 1.25, 30.07], [0.49, 14.24, 29.6], [2.0, 0.88, 29.3], [3.49, 14.87, 29.42], [4.42, 13.2, 29.27], [5.39, 5.66, 49.25], [4.02, 7.1, 49.43], [0.64, 3.88, 49.42], [3.73, 4.48, 49.01], [1.38, 6.82, 48.63], [0.87, 2.46, 48.71], [3.77, 4.51, 47.43], [5.14, 5.48, 47.25], [1.03, 2.56, 47.04], [2.47, 5.07, 46.64], [3.87, 3.1, 46.64], [1.12, 6.64, 46.33], [2.09, 3.32, 45.31], [0.69, 4.84, 44.95], [4.95, 6.83, 44.96], [2.15, 7.37, 44.69], [3.65, 4.47, 44.19], [5.01, 5.39, 44.2], [2.32, 7.49, 43.09], [1.8, 3.08, 43.09], [5.19, 5.51, 42.59], [4.76, 2.69, 42.31], [2.4, 6.08, 42.28], [3.33, 4.2, 42.0], [0.6, 6.27, 40.94], [2.93, 2.43, 40.63], [1.52, 4.38, 40.66], [4.39, 4.95, 40.35], [2.12, 7.39, 39.85], [1.6, 2.97, 39.85], [4.56, 5.08, 38.75], [0.27, 6.0, 38.75], [1.78, 3.09, 38.25], [3.23, 5.62, 37.97], [4.64, 3.67, 37.94], [1.8, 7.12, 37.66], [2.84, 3.85, 36.6], [1.4, 5.35, 36.29], [5.64, 7.31, 36.32], [0.98, 2.54, 36.01], [4.36, 4.97, 35.51], [0.07, 5.89, 35.51], [1.15, 2.66, 34.41], [2.51, 3.58, 34.41], [0.24, 6.01, 33.9], [5.46, 3.19, 33.66], [3.11, 6.57, 33.62], [4.08, 4.72, 33.3], [1.32, 6.77, 32.26], [3.66, 2.97, 31.95], [2.35, 4.97, 31.93], [5.33, 5.31, 31.57], [0.94, 2.62, 31.32], [2.35, 3.54, 31.17], [5.39, 5.61, 29.96], [1.06, 6.58, 29.93], [2.36, 3.52, 29.57], [3.99, 6.21, 29.55], [5.6, 4.32, 28.86], [0.71, 2.31, 29.32]], "relaxed_positions_A": [[4.04, 1.96, 6.57], [5.23, 3.95, 7.25], [5.23, 7.97, 7.24], [4.07, 5.96, 6.58], [1.42, 7.96, 8.81], [2.84, 1.95, 8.73], [2.84, 5.96, 8.7], [1.42, 3.96, 8.83], [4.21, 5.95, 10.77], [5.63, 7.95, 10.82], [5.64, 3.96, 10.82], [4.22, 1.96, 10.79], [1.41, 3.95, 12.8], [2.83, 5.95, 12.8], [2.83, 1.95, 12.8], [1.41, 7.96, 12.8], [4.24, 1.96, 14.8], [0.0, 3.96, 14.8], [0.0, 7.96, 14.8], [4.24, 5.96, 14.81], [1.41, 7.97, 16.8], [2.83, 1.96, 16.81], [2.83, 5.97, 16.81], [1.41, 3.97, 16.81], [4.24, 5.97, 18.81], [0.0, 7.98, 18.81], [0.0, 3.97, 18.81], [4.24, 1.97, 18.81], [1.41, 3.98, 20.81], [2.83, 5.98, 20.81], [2.83, 1.98, 20.81], [1.41, 7.99, 20.81], [4.22, 1.99, 22.86], [0.03, 3.95, 22.88], [5.61, 7.97, 22.74], [4.23, 5.94, 22.79], [1.42, 8.03, 24.69], [2.88, 2.09, 24.94], [2.7, 5.96, 24.69], [1.28, 4.01, 25.06], [3.82, 6.23, 26.78], [5.45, 15.95, 26.41], [5.2, 4.24, 27.05], [4.21, 1.92, 27.09], [4.04, 9.97, 6.57], [5.23, 11.96, 7.25], [5.23, 15.98, 7.24], [4.07, 13.96, 6.58], [1.42, 15.96, 8.81], [2.84, 9.96, 8.73], [2.84, 13.97, 8.7], [1.42, 11.97, 8.83], [4.21, 13.96, 10.77], [5.63, 15.96, 10.82], [5.64, 11.97, 10.82], [4.22, 9.97, 10.79], [1.41, 11.96, 12.8], [2.83, 13.96, 12.8], [2.83, 9.96, 12.8], [1.41, 15.96, 12.8], [4.24, 9.96, 14.8], [0.0, 11.97, 14.8], [0.0, 15.97, 14.8], [4.24, 13.97, 14.81], [1.41, 15.97, 16.8], [2.83, 9.97, 16.81], [2.83, 13.97, 16.81], [1.41, 11.98, 16.81], [4.24, 13.98, 18.81], [5.65, 15.98, 18.81], [0.0, 11.98, 18.81], [4.24, 9.98, 18.81], [1.41, 11.99, 20.81], [2.83, 13.99, 20.81], [2.83, 9.99, 20.81], [1.41, 15.99, 20.81], [4.27, 9.99, 22.73], [0.03, 11.99, 22.84], [0.03, 16.0, 22.84], [4.26, 13.99, 22.81], [1.58, 15.99, 24.81], [2.93, 9.99, 24.73], [2.86, 13.87, 24.81], [1.45, 11.89, 24.87], [4.46, 13.76, 26.62], [5.24, 8.07, 26.23], [0.11, 11.63, 26.94], [4.0, 9.96, 26.9], [1.61, 11.0, 49.24], [0.23, 12.44, 49.43], [2.51, 9.23, 49.42], [5.59, 9.82, 49.0], [3.24, 12.17, 48.63], [2.74, 7.8, 48.7], [-0.01, 9.86, 47.42], [1.36, 10.83, 47.25], [2.89, 7.9, 47.03], [4.33, 10.42, 46.64], [0.09, 8.45, 46.63], [2.99, 11.98, 46.32], [3.96, 8.66, 45.3], [2.55, 10.18, 44.95], [1.17, 12.17, 44.95], [4.01, 12.71, 44.69], [5.52, 9.81, 44.19], [1.23, 10.73, 44.19], [4.19, 12.84, 43.08], [3.66, 8.42, 43.09], [1.41, 10.86, 42.59], [0.97, 8.04, 42.31], [4.27, 11.43, 42.27], [5.19, 9.55, 42.0], [2.47, 11.61, 40.93], [4.8, 7.78, 40.63], [3.39, 9.73, 40.66], [0.6, 10.3, 40.34], [3.99, 12.74, 39.84], [3.47, 8.32, 39.85], [0.78, 10.42, 38.74], [2.14, 11.34, 38.75], [3.65, 8.44, 38.25], [5.1, 10.96, 37.96], [0.86, 9.01, 37.93], [3.67, 12.47, 37.66], [4.71, 9.2, 36.59], [3.27, 10.7, 36.29], [1.86, 12.65, 36.32], [2.84, 7.88, 36.0], [0.58, 10.32, 35.5], [1.94, 11.24, 35.51], [3.02, 8.01, 34.4], [4.38, 8.93, 34.4], [2.09, 11.36, 33.88], [1.69, 8.57, 33.64], [4.95, 11.9, 33.65], [0.26, 10.07, 33.27], [3.15, 12.11, 32.25], [5.51, 8.27, 31.98], [4.11, 10.27, 31.97], [1.24, 10.9, 31.45], [2.82, 7.94, 31.31], [4.2, 8.84, 31.2], [1.53, 10.94, 29.81], [2.91, 11.88, 29.93], [4.34, 8.87, 29.61], [0.44, 11.69, 28.75], [1.69, 9.47, 29.18], [2.72, 7.73, 29.17], [3.49, 0.33, 49.24], [2.12, 1.77, 49.43], [4.39, 14.56, 49.42], [1.83, 15.16, 49.0], [5.13, 1.49, 48.63], [4.63, 13.14, 48.7], [1.87, 15.2, 47.42], [3.24, 0.16, 47.25], [4.78, 13.24, 47.03], [0.57, 15.76, 46.64], [1.97, 13.78, 46.63], [4.87, 1.31, 46.32], [0.19, 14.0, 45.3], [4.44, 15.52, 44.95], [3.05, 1.5, 44.95], [0.25, 2.04, 44.69], [1.75, 15.15, 44.19], [3.11, 0.06, 44.19], [0.42, 2.16, 43.08], [5.55, 13.76, 43.09], [3.29, 0.18, 42.59], [2.86, 13.38, 42.31], [0.5, 0.75, 42.27], [1.43, 14.88, 42.0], [4.35, 0.94, 40.93], [1.03, 13.12, 40.63], [5.27, 15.07, 40.66], [2.49, 15.64, 40.34], [0.22, 2.06, 39.84], [5.35, 13.66, 39.85], [2.66, 15.76, 38.74], [4.02, 0.67, 38.75], [5.53, 13.78, 38.25], [1.33, 0.29, 37.96], [2.74, 14.35, 37.93], [5.55, 1.79, 37.66], [0.94, 14.53, 36.59], [5.15, 0.02, 36.29], [3.74, 1.98, 36.32], [4.73, 13.22, 36.0], [2.46, 15.66, 35.5], [3.82, 0.57, 35.51], [4.9, 13.34, 34.4], [0.61, 14.27, 34.4], [3.98, 0.68, 33.91], [3.58, 13.9, 33.63], [1.18, 1.23, 33.63], [2.14, 15.4, 33.32], [5.01, 1.43, 32.31], [1.79, 13.66, 31.94], [0.32, 15.6, 31.98], [3.14, 0.24, 31.67], [4.78, 13.16, 31.34], [0.44, 14.18, 31.19], [3.3, 0.32, 30.04], [4.7, 1.25, 30.09], [0.46, 14.25, 29.6], [2.0, 0.9, 29.28], [3.47, 14.87, 29.45], [4.4, 13.2, 29.25], [5.38, 5.67, 49.24], [4.0, 7.1, 49.43], [0.62, 3.89, 49.42], [3.71, 4.49, 49.0], [1.36, 6.83, 48.63], [0.86, 2.46, 48.7], [3.76, 4.52, 47.42], [5.13, 5.49, 47.25], [1.01, 2.57, 47.03], [2.45, 5.08, 46.64], [3.85, 3.11, 46.63], [1.1, 6.64, 46.32], [2.07, 3.32, 45.3], [0.67, 4.85, 44.95], [4.93, 6.83, 44.95], [2.13, 7.38, 44.69], [3.63, 4.48, 44.19], [4.99, 5.4, 44.19], [2.31, 7.5, 43.08], [1.78, 3.09, 43.09], [5.17, 5.52, 42.59], [4.74, 2.7, 42.31], [2.39, 6.09, 42.27], [3.31, 4.21, 42.0], [0.58, 6.27, 40.93], [2.91, 2.44, 40.63], [1.5, 4.39, 40.66], [4.37, 4.96, 40.34], [2.11, 7.4, 39.84], [1.58, 2.98, 39.85], [4.55, 5.08, 38.74], [0.25, 6.01, 38.75], [1.76, 3.1, 38.25], [3.22, 5.62, 37.96], [4.63, 3.67, 37.93], [1.78, 7.13, 37.66], [2.82, 3.86, 36.59], [1.38, 5.36, 36.29], [5.63, 7.31, 36.32], [0.96, 2.54, 36.0], [4.35, 4.98, 35.5], [0.06, 5.9, 35.51], [1.14, 2.67, 34.4], [2.49, 3.59, 34.4], [0.23, 6.03, 33.89], [5.44, 3.2, 33.66], [3.1, 6.58, 33.62], [4.07, 4.73, 33.28], [1.32, 6.78, 32.25], [3.64, 2.97, 31.95], [2.34, 4.97, 31.93], [5.32, 5.31, 31.57], [0.92, 2.62, 31.32], [2.33, 3.54, 31.16], [5.37, 5.62, 29.95], [1.05, 6.6, 29.93], [2.34, 3.53, 29.57], [3.96, 6.21, 29.57], [5.59, 4.33, 28.85], [0.69, 2.32, 29.3]], "largest_force_eV_per_A": 0.069}, "run_times": ["structure search with the learned potential PET-MAD and D3 (268 atoms): 645 s on 16 vCPUs (Intel Xeon).", "r²SCAN+rVV10 potentials and edges of a bulk crystal in our DFT code, 2 runs (4 to 12 atoms): 7 s each on 16 vCPUs (AMD EPYC, Intel Xeon).", "HSE06 band edges of a bulk crystal in our DFT code, 2 runs (4 to 12 atoms): 9 to 29 s each on 16 vCPUs (AMD EPYC, Intel Xeon).", "r²SCAN+rVV10 relaxation of a slab in our DFT code, 3 runs (88 to 268 atoms): 108 to 1,799 s each on 16 vCPUs (Intel Xeon).", "r²SCAN+rVV10 single point of a slab in our DFT code, 3 runs (88 to 268 atoms): 122 to 710 s each on 16 vCPUs (Intel Xeon)."]}